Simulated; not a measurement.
{"formula": "TiNi4As2", "space_group": "P4_2/mnm", "property": "Bader charges", "method": {"name": "r²SCAN, with Bader's analysis of the density", "program": "our DFT code", "known_error": "In our tests on over 100 crystals, our DFT code's and VASP's mean charges of an element differed by 0.01 e in the median, and by about 0.3 e at most, in perchlorates, where our DFT code's match a calculation with all the electrons."}, "notes": ["A Bader charge is not an oxidation state: in a salt it's usually smaller, and in an alloy it also counts how the atoms share the space.", "Our own script averages the atoms' charges, and gives any maximum of the density on a bond between two like atoms of a non-metal or metalloid to those atoms.", "Electrons between the atoms, as in an electride, count as an atom's unless the density has a maximum there."], "caution": "The crystal's structure or ground state is in some doubt; see the notes after the results.", "structure": {"cell": {"a": 6.916, "c": 3.705}, "sites": [["Ti", "2a", 0, 0, 0], ["Ni", "8i", 0.1558, 0.5907, 0], ["As", "4f", 0.2834, 0.2834, 0]], "relaxed_in": "r²SCAN", "starting_structure": "a guess, made by putting other elements into another crystal's structure, and relaxing or resizing it with learned potentials"}, "values": {"mean_charges_e": {"Ti": 1.47, "Ni": -0.05, "As": -0.64}, "mean_basin_volumes_Å3": {"Ti": 11.0, "Ni": 11.2, "As": 16.5}}, "ground_state": {"method": "r²SCAN", "program": "our DFT code", "energy_above_hull_meV_per_atom": 42, "magnetic_order": "ferromagnetic"}, "notes_on_the_results": {"notes": ["The remaining notes are on the crystal's structure and ground state.", "DFT often gives a metal weak moments that the real one lacks, so this one's may not be real."]}, "run_times": {"this_property": ["Our DFT code, r²SCAN single point with Bader charges (14 atoms, 504 k-points, spin-polarised): 30 s on 16 vCPUs (AMD EPYC)."]}}